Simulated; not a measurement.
{"reaction": "RuH2(PF3)3 + NH3 → RuH3(NH2)(PF3)3", "what": "Oxidative addition in the gas: the metal inserts into the N–H bond of NH3.", "about": "One reaction of two uncharged molecules in the gas. The first is a precursor for atomic layer or chemical vapour deposition, a fragment of one or the product of its earlier exchanges, and the other a co-reactant, etchant, by-product or radical that it may meet. Such reactions run where doses overlap, and are only analogues of those on a surface. The reaction was listed by rule, so the same pair may react faster in another way, and its molecules may never have been made. Each is taken as a monomer, though some, such as BH3 and many of Al's, dimerise. Formulas show which atoms are joined, and no multiple bonds.", "method": {"program": "PySCF 2.15.1, in Gaussian basis sets with density fitting. Elements beyond Kr have scalar-relativistic core potentials, and lighter ones no relativity.", "search": "The learned potential OrbMol-v2 searched each molecule's shapes, conformers and spins. It sought the path from random guesses with the bonds half made, and by drawing the free molecules together, and followed each saddle down on both sides. Isomers of one complex are taken to interconvert freely.", "structures": "The lowest few forms of each molecule and the lowest path's saddles were relaxed in ωB97X-D3(BJ), in def2-TZVP with def2-SVP on C and H. So were that path's intermediates, and the reactants' complex and the deepest one where the potential binds them by over 34 kJ/mol, in one whole spin. That functional also gave the harmonic vibrations (by finite differences), the dipoles, the Mayer bond orders and the Hirshfeld charges, whose free atoms are spherical, spin-restricted Hartree–Fock ones.", "energies": "Single points on those structures in def2-TZVPD, with no counterpoise correction. ωB97M-V is the main method, and each molecule has the spin that is lowest in it. Open shells are unrestricted, and so is a singlet saddle, pair's complex or molecule with a partly filled d shell, where ωB97X-D3(BJ) finds that lower. Those states were tested for stability only in that functional, from which the others start. The d⁰ molecules of Cr, Ru and Os were tested too, unless a doubt says otherwise, but are taken as open shells only where all four functionals prefer that by 8 kJ/mol or more, since exact exchange favours it. Other singlet molecules are restricted and untested. r²SCAN has no exact exchange, and usually puts barriers too low. Spin–orbit coupling is left out, but for the levels of free O, OH and halogen atoms, which are from separate first-order PBE0 runs in our DFT code.", "thermal_terms": "Ideal gases at 1 bar, of rigid rotors with unscaled harmonic vibrations, each in one conformer. The entropy of modes under about 100 cm⁻¹ is damped by Grimme's formula. All the methods share these terms."}, "known_errors": ["Against measurements on small molecules, ωB97M-V missed three of our five marks. Its reaction enthalpies are off by 7 kJ/mol on average (8%) in 27 cases with no transition metal, which passed, and by 20 (24%) in 14 with one, which missed. Its 16 rates of abstraction are off threefold on average, which passed. Its 12 other rates are off twentyfold, and their changes between like cases by 106%, which missed. The worst are its only two of transition metals: Ti(NMe2)4 with NH3 is ten million times too slow, for no known reason, and Fe(CO)4 with H2, which changes spin, 20,000 times too fast. Its 20 activation energies are off by 7 kJ/mol (42%), which missed. In that order CCSD(T), which lacks that Ti case, is off by 6%, 16%, elevenfold, eightfold and 21%. Four more cases have no calculated rate. Nearly all the rates are of silanes and germanes, and none is of Mo, W, Ru, Rh or Ir, nor of an exchange between centres, a silylation, an addition to an oxo or a transfer of O.", "In 47 random cases with a rate, most of them small, a separate search from other random starts gave one over ten times higher in 1 (2%), by 300,000 times, and over ten times lower in 2.", "DFT refines only the potential's lowest saddle for a stage, unless that fails. "], "caution": "Some of these results are doubtful; see the notes after them.", "molecules": {"RuH2(PF3)3": {"spin": "singlet", "charges_e": ["Ru +0.06"], "dipole_D": 1.02, "symmetry_number": 1}, "NH3": {"spin": "singlet", "reacting_bonds": ["N–H 1.01 Å, order 1.00"], "charges_e": ["N -0.33"], "dipole_D": 1.7, "symmetry_number": 3}, "RuH3(NH2)(PF3)3": {"spin": "triplet", "reacting_bonds": ["Ru–N 2.84 Å, order 0.12", "Ru–H 1.67 Å, order 0.77"], "charges_e": ["Ru +0.03"], "dipole_D": 3.08, "symmetry_number": 1}}, "the_parted_bond_in_the_product": "N–H 2.85 Å, order 0.00", "reaction_enthalpy_at_298_K_kJ_mol": {"ωB97M-V": 262.6, "PW6B95-D3(BJ)": 270.4, "PBE0-D3(BJ)": 258.0, "r²SCAN-D4": 235.8, "range": "34.6 kJ/mol, 13% of their mean size", "signs": "agree"}, "of_which_zero_point_kJ_mol": -18.2, "reaction_entropy_at_298_K_J_mol_K": -112.2, "ωB97M-V_reaction_free_energy_at_1_bar_kJ_mol": {"100 °C": 305.0, "200 °C": 316.6, "300 °C": 327.9, "400 °C": 338.8}, "paths": [{"whole_spin": "singlet", "tries": 240, "path": "None was found, which doesn't show that the reaction is slow.", "lowest_complexes_found": [{"what": "the reactants' complex", "enthalpy_over_the_free_reactants_at_298_K_kJ_mol": {"ωB97M-V": -136.0, "PW6B95-D3(BJ)": -125.0, "PBE0-D3(BJ)": -132.2, "r²SCAN-D4": -138.7, "range": "13.7 kJ/mol, 10% of their mean size", "signs": "agree"}, "entropy_at_298_K_J_mol_K": -157.3, "parting": ["N–H 1.01 Å, order 0.97"], "forming": ["Ru–N 2.19 Å, order 0.48", "Ru–H 2.67 Å, order 0.00"], "charge_on_the_first_reactants_atoms_e": -0.24}]}, {"whole_spin": "triplet", "tries": 128, "path": "The lowest found, which DFT didn't confirm whole, so it has no rate. A lower one may exist.", "stages": [{"no_saddle_in_DFT": "The potential has one between the reactants' complex and the product. DFT converged one from it, but its descents didn't reach those minima.", "electronic_energy_of_the_potentials_saddle_over_the_free_reactants_kJ_mol": {"ωB97M-V": 302.4, "PW6B95-D3(BJ)": 306.2, "PBE0-D3(BJ)": 291.2, "r²SCAN-D4": 268.6, "range": "37.6 kJ/mol, 13% of their mean size", "signs": "agree"}}]}], "doubts": ["Some of these results are doubtful; see the notes after them."], "notes_on_the_results": {"caution": ["No singlet minimum was found for RuH3(NH2)(PF3)3. In ωB97X-D3(BJ) every such start rearranged, the best to a form at least 319 kJ/mol lower, in which a new P–N bond has formed and a new H–H bond has formed. So the values below are for a high-lying triplet, and not for what the pair would really form."], "doubts": ["In ωB97X-D3(BJ) RuH3(NH2)(PF3)3 has a singlet form at least 319 kJ/mol lower, in which a new P–N bond has formed and a new H–H bond has formed, so it may not last.", "At 100 °C and 1 bar a complex's free energy in ωB97M-V is 77 kJ/mol under both the free reactants' and the products'. So once collisions have cooled it the pair can be held there."]}, "run_times": ["search over shapes, conformers and spins, with the learned potential OrbMol-v2, 3 runs (4 to 19 atoms): 12 to 118 s each on 4 vCPUs (AMD EPYC, Intel Xeon).", "ωB97X-D3(BJ) relaxations and vibrations, and single points in four functionals, in PySCF, 2 runs (15 to 19 atoms): 2,512 to 12,586 s each on 32 vCPUs (AMD EPYC).", "ωB97X-D3(BJ) relaxations and vibrations, and single points in four functionals, in PySCF (4 atoms): 16 s on 4 vCPUs (AMD EPYC).", "search for a reaction's path, with the learned potential OrbMol-v2, 4 runs (19 atoms): 433 to 978 s each on 16 vCPUs (AMD EPYC, Intel Xeon).", "ωB97X-D3(BJ) relaxation of a complex, its vibrations, and single points in four functionals, in PySCF (19 atoms): 3,173 s on 32 vCPUs (AMD EPYC).", "ωB97X-D3(BJ) saddle search and vibrations, and single points in four functionals, in PySCF (19 atoms): 32,190 s on 32 vCPUs (AMD EPYC)."]}